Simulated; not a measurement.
{"series": "Pairs of a vacancy of Zn with a defect on a site of Zn in wurtzite ZnO, at the charge -1", "what_changes": "the partner", "about": "These values are gathered from the members' own records, and the series may have further members that aren't given here. A pair of members is compared in the methods that have both. The methods disagree on it if two put it in opposite orders, each by more than any stated margin, and it's otherwise too close to tell if one is within that margin. Signs are counted likewise. A percentage is null where the mean size is within the margin. Agreement between methods doesn't show that they're right.", "quantities": [{"quantity": "the relaxation volume with the Fermi level tied to the valence band's edge, in Å³", "methods_and_checks": ["Plane-wave PAW DFT, from supercells' stresses, with each method on its own lattice. Against measurements, and as a share of their mean size, HSE06 missed the volumes of 12 dopants in Si, Ge, GaAs and diamond by 20% on average, the pressure shifts of 16 levels in Si, Ge, GaAs and InP by 19%, and the traceless dipoles of 6 defects in Si and diamond by 26%, with every clear sign right. Most of those levels' shifts are largely the band's own. No other host was checked, and so no oxide or nitride."], "members": [{"member": "Ag on a site of Zn", "HSE06": 2.9, "DD-r²SCAN": 1.2, "r²SCAN": 0.5, "HSEsol": 1.4}, {"member": "Al on a site of Zn", "HSE06": -2.8, "DD-r²SCAN": -3.1, "r²SCAN": -4.1, "HSEsol": -2.8}, {"member": "Cu on a site of Zn", "HSE06": 0.5, "DD-r²SCAN": -0.2, "r²SCAN": -1.7}, {"member": "Ga on a site of Zn", "HSE06": 0.6, "DD-r²SCAN": 0.0, "r²SCAN": -0.9, "HSEsol": 0.2}, {"member": "In on a site of Zn", "HSE06": 5.7, "DD-r²SCAN": 3.6, "r²SCAN": 3.1, "HSEsol": 4.1}, {"member": "Li on a site of Zn", "HSE06": 1.2, "DD-r²SCAN": 0.7, "r²SCAN": -4.1}], "agreement": {"margin": 0.7, "all methods": {"on_each_member's_sign": {"agree": 2, "disagree": 1, "too_close_to_tell": 3}, "on_each_pair's_order": {"agree": 10, "disagree": 1, "too_close_to_tell": 4}}, "DD-r²SCAN against HSE06": {"on_each_member's_sign": {"agree": 3, "disagree": 0, "too_close_to_tell": 3}, "on_each_pair's_order": {"agree": 11, "disagree": 0, "too_close_to_tell": 4}, "mean_difference": -0.983, "mean_absolute_difference_as_percent_of_the_mean_size": 43.1, "mean_absolute_difference_in_changes_between_members_as_percent_of_their_mean_size": 25.2}, "r²SCAN against HSE06": {"on_each_member's_sign": {"agree": 2, "disagree": 1, "too_close_to_tell": 3}, "on_each_pair's_order": {"agree": 11, "disagree": 0, "too_close_to_tell": 4}, "mean_difference": -2.55, "mean_absolute_difference_as_percent_of_the_mean_size": 111.7, "mean_absolute_difference_in_changes_between_members_as_percent_of_their_mean_size": 46.7}, "HSEsol against HSE06": {"on_each_member's_sign": {"agree": 3, "disagree": 0, "too_close_to_tell": 1}, "on_each_pair's_order": {"agree": 6, "disagree": 0}, "mean_difference": -0.875, "mean_absolute_difference_as_percent_of_the_mean_size": 29.2, "mean_absolute_difference_in_changes_between_members_as_percent_of_their_mean_size": 21.2}}}]}